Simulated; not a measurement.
{"material": "amorphous Si₁₈Se₈₂", "family": "chalcogenide glasses", "design": {"Ge": 0, "As": 0, "Sb": 0, "Si": 18, "Ga": 0, "chalcogens": {"Se": 100}}, "nominal_atomic_percent": {"Si": 18, "Se": 82.0}, "method": "One small cell of this glass, which a learned potential quenched from the melt. r²SCAN-D3 in the DFT code relaxed the atoms without spin, in a cell whose volume the potential had set, and HSE06 was run on the result. A gap lies between a cell's highest filled and lowest empty levels at Γ. The gap without tail states leaves about four orbitals per hundred atoms out of each band. The formation energy is from the elements' crystals, with no correction. The quench is many orders of magnitude faster than any real melt's, and the glass has no hydrogen or pores, so a deposited film may be denser or lighter. This composition may crystallise or unmix when it is really melted. In tests r²SCAN-D3 lowered the potential's resting cells by 20 to 75 meV/atom, so the potential's structures are approximate.", "check_against_measurements": "None of these values has been checked against measurements.", "atoms_in_the_cell": {"Se": 67, "Si": 15}, "shows_crystalline_order": false, "formation_energy_ev_per_atom": -0.199, "r2scan_gap_ev": 1.776, "r2scan_gap_without_tail_states_ev": 2.063, "hse06_gap_ev": 2.423, "hse06_gap_without_tail_states_ev": 2.723, "relaxation": {"converged": true, "steps": 57, "energy_change_ev": -3.493, "largest_force_left_ev_per_angstrom": 0.044}, "structure_from_the_learned_potential": {"cubic_cell_side_angstrom": 13.878, "positions_angstrom": {"Se": [[0.225, 7.6, 2.07], [13.556, 6.552, 12.385], [2.63, 5.352, 0.498], [13.839, 5.84, 5.277], [4.433, 8.548, 0.297], [4.743, 2.134, 9.449], [10.22, 6.889, 1.167], [3.639, 12.195, 1.35], [5.097, 8.448, 10.484], [0.303, 8.129, 5.723], [9.108, 10.258, 5.373], [3.455, 1.873, 0.397], [4.434, 8.78, 5.465], [13.684, 0.12, 5.489], [13.57, 2.832, 12.896], [7.477, 6.113, 8.741], [0.848, 7.672, 9.443], [12.056, 9.979, 0.912], [11.174, 9.647, 4.421], [3.528, 2.559, 7.484], [9.763, 11.009, 7.549], [9.229, 12.37, 12.349], [12.563, 4.803, 13.638], [8.832, 3.089, 4.016], [12.064, 9.83, 10.943], [6.791, 0.835, 13.337], [1.047, 5.645, 3.197], [7.591, 12.04, 1.943], [13.251, 3.157, 7.782], [5.295, 5.901, 3.023], [7.117, 6.398, 12.511], [6.782, 7.597, 2.295], [13.636, 10.774, 7.635], [6.148, 5.216, 5.088], [1.255, 0.046, 8.972], [12.07, 0.989, 10.827], [5.299, 10.743, 4.475], [10.046, 13.608, 4.99], [3.315, 6.189, 6.997], [10.109, 0.782, 1.326], [0.078, 11.264, 11.309], [8.857, 6.788, 3.075], [3.202, 0.593, 12.323], [6.11, 12.566, 10.268], [3.578, 5.407, 12.179], [3.409, 0.884, 3.969], [2.695, 12.306, 13.05], [8.511, 1.64, 10.196], [4.763, 13.394, 6.876], [6.387, 11.733, 6.314], [8.908, 9.028, 10.604], [0.935, 3.325, 10.935], [1.993, 2.822, 3.942], [8.018, 0.873, 8.024], [11.418, 13.184, 9.271], [9.933, 9.104, 0.424], [2.292, 4.429, 8.268], [12.104, 2.672, 3.649], [11.058, 2.37, 7.263], [11.551, 11.297, 2.784], [7.8, 7.898, 7.215], [0.398, 0.217, 1.771], [3.241, 9.717, 7.275], [11.378, 7.652, 8.026], [6.557, 2.925, 4.668], [2.286, 8.979, 13.191], [6.895, 0.059, 3.21]], "Si": [[9.492, 8.903, 8.398], [8.454, 13.424, 0.336], [0.16, 1.467, 3.676], [13.538, 12.325, 9.322], [13.778, 1.79, 9.563], [2.683, 0.31, 1.898], [11.702, 1.242, 5.378], [7.655, 13.78, 11.443], [4.989, 7.207, 12.406], [12.928, 9.05, 8.974], [1.241, 7.098, 0.08], [1.847, 7.902, 7.402], [5.902, 0.311, 8.672], [7.183, 7.51, 10.527], [9.011, 0.916, 3.329]]}}, "structure_relaxed_by_dft": {"cubic_cell_side_angstrom": 13.878, "positions_angstrom": {"Se": [[0.764, 4.362, 1.756], [13.847, 6.437, 12.526], [3.324, 4.618, 13.172], [0.122, 6.256, 4.885], [4.434, 8.055, 0.546], [4.447, 2.215, 9.391], [10.552, 7.227, 0.56], [2.183, 11.615, 0.672], [5.208, 9.087, 10.653], [1.185, 8.33, 5.14], [9.486, 9.658, 4.715], [3.104, 1.432, 0.768], [5.139, 9.405, 7.291], [13.196, 13.707, 5.586], [13.684, 2.799, 12.868], [7.318, 6.18, 8.955], [0.705, 7.227, 8.857], [12.578, 10.302, 0.867], [11.78, 9.359, 4.361], [3.581, 2.808, 7.188], [9.426, 10.743, 6.823], [8.906, 13.401, 12.941], [12.318, 4.62, 12.404], [8.749, 4.0, 4.931], [12.156, 9.222, 10.773], [6.666, 2.206, 13.077], [1.771, 5.01, 3.784], [6.877, 13.565, 2.117], [13.186, 2.918, 8.346], [6.177, 5.058, 2.402], [7.203, 6.851, 12.461], [7.292, 7.147, 2.404], [13.412, 10.551, 7.513], [5.239, 5.175, 4.497], [1.23, 13.444, 9.035], [12.149, 0.533, 11.169], [5.517, 10.411, 5.203], [9.647, 0.289, 4.838], [3.798, 6.534, 7.376], [9.514, 2.305, 1.645], [0.254, 10.487, 11.15], [9.591, 6.814, 2.651], [4.038, 0.195, 12.843], [6.144, 13.06, 10.518], [3.617, 6.01, 11.288], [2.646, 13.339, 3.926], [2.156, 12.744, 12.445], [8.297, 2.198, 10.036], [4.632, 13.509, 6.937], [6.42, 12.473, 5.765], [8.87, 9.369, 10.061], [1.392, 2.554, 11.127], [2.167, 1.802, 4.196], [7.899, 1.092, 7.987], [11.477, 12.801, 9.536], [10.453, 9.554, 0.266], [2.285, 4.614, 7.659], [12.34, 2.951, 4.19], [11.039, 2.233, 7.66], [12.384, 11.201, 3.051], [7.727, 7.425, 6.973], [13.599, 0.358, 1.815], [2.888, 10.135, 7.659], [11.208, 7.426, 7.652], [6.614, 3.686, 5.86], [2.069, 7.988, 0.54], [6.395, 1.51, 3.597]], "Si": [[9.357, 8.75, 7.904], [7.991, 0.951, 0.609], [13.832, 1.243, 3.907], [13.526, 11.842, 9.401], [13.837, 1.31, 9.851], [1.942, 13.59, 1.765], [11.511, 1.356, 5.618], [7.504, 0.702, 11.563], [5.003, 7.493, 12.285], [12.828, 8.656, 8.669], [1.568, 5.789, 0.142], [2.083, 8.042, 7.233], [5.787, 0.533, 8.683], [7.166, 7.905, 10.434], [8.611, 2.03, 3.743]]}}, "run_times": ["a learned potential's quench at 0.5 K/ps in LAMMPS, 4 melts to a run, 4 runs (400 atoms): 5,364 to 5,539 s each on 4 vCPUs (AMD EPYC).", "a learned potential's quench of 6 small cells in LAMMPS (79 atoms): 212 s on 4 vCPUs (AMD EPYC).", "r²SCAN-D3 relaxation, 6 runs (78 to 82 atoms): 201 to 990 s each on 16 vCPUs (AMD EPYC, Intel Xeon).", "r²SCAN-D3 single point, 6 runs (78 to 82 atoms): 7 to 16 s each on 16 vCPUs (AMD EPYC, Intel Xeon).", "HSE06 single point, 6 runs (78 to 82 atoms): 23 to 74 s each on 16 vCPUs (AMD EPYC, Intel Xeon)."]}